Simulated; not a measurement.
{"formula": "Sc4PBr6", "space_group": "Pbam", "property": "Bader charges", "method": {"name": "r²SCAN+rVV10, with Bader's analysis of the density", "program": "our DFT code", "known_error": "In our tests on over 100 crystals, our DFT code's and VASP's mean charges of an element differed by 0.01 e in the median, and by about 0.3 e at most, in perchlorates, where our DFT code's match a calculation with all the electrons."}, "notes": ["A Bader charge is not an oxidation state: in a salt it's usually smaller, and in an alloy it also counts how the atoms share the space.", "Our own script averages the atoms' charges, and gives any maximum of the density on a bond between two like atoms of a non-metal or metalloid to those atoms.", "Electrons between the atoms, as in an electride, count as an atom's unless the density has a maximum there."], "structure": {"cell": {"a": 12.361, "b": 12.998, "c": 3.776}, "sites": [["Sc", "4g", 0.1233, 0.1515, 0], ["Sc", "4h", 0.1096, 0.9193, 0.5], ["P", "2a", 0, 0, 0], ["Br", "4g", 0.2433, 0.8273, 0], ["Br", "4h", 0.0114, 0.2586, 0.5], ["Br", "4h", 0.2396, 0.5764, 0.5]], "relaxed_in": "r²SCAN+rVV10", "starting_structure": "a guess, made by putting other elements into another crystal's structure, and relaxing or resizing it with learned potentials"}, "values": {"mean_charges_e": {"Sc": 1.66, "P": -2.19, "Br": -0.74}, "mean_basin_volumes_Å3": {"Sc": 11.2, "P": 27.6, "Br": 34.3}}, "ground_state": {"method": "r²SCAN+rVV10", "program": "our DFT code", "energy_above_hull_meV_per_atom": 0, "magnetic_order": "none"}, "notes_on_the_results": {"notes": ["The basins leave out 8% of the cell, where the density is under 0.001 electrons per bohr³."]}, "run_times": {"this_property": ["Our DFT code, r²SCAN+rVV10 single point with Bader charges (22 atoms, 162 k-points): 28 s on 16 vCPUs (Intel Xeon)."]}}